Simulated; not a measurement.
{"material": "C2/m SrBi₂O₄(100) on R-3m B₆P(10-11)", "family": "junctions of semiconductors and insulators", "design": {"substrate": "B6P", "film": "SrBi2O4", "fit": 1}, "method": "One abrupt interface between two stoichiometric slabs in vacuum, at 0 K, with the film strained to the substrate. Indices are on the axes of each space group's standard setting. Each crystal was relaxed beforehand in r²SCAN+rVV10 in VASP. The learned potential PET-MAD ranked its faces and endings, and with D3 chose the arrangement, and but for magnetic metals and some other magnets set the film's thinning and inner displacements and each slab's far face, which DFT holds as they are. r²SCAN+rVV10 in our DFT code (PAW, 480 eV, dipole correction) relaxed up to 6 Å on each side of the interface, and the same atoms of each slab alone, for up to three pairs of endings. The values are those of the pair with the highest work of separation less the cost of its two cuts, which is the potential's less what the bare slabs gain in DFT. Band edges are those of the unstrained bulk crystals in HSE06, plus any spin–orbit shift from r²SCAN in VASP, lined up by the atoms' potentials in each slab's middle, and followed to the interface along any field there.", "check_against_measurements": {"summary": "The valence offsets were compared with published measurements on 103 pairs, whatever face was measured, and the conduction offsets on 40, many of them derived from measured gaps. They were 0.91 and 0.93 eV off (root mean square). Half of the valence offsets were within 0.38 eV, but 19 missed by over 1 eV, and the worst by 3.9 eV. Sorted afterwards, those with a face that is said to be made neutral by a partly filled plane, or with a warning of a field, did no better than predicting no change, and those with a gap of over 6 eV were about 1.2 eV off. The work and the dipole are unchecked. About a fifth of the library was added after this comparison: most of its magnets, ordered alloys and semimetals, every crystal of over 24 atoms, and those with Pr, Nd or a noble gas.", "properties": {"valence offset": {"bar": "missed, with a mean error in a change of 0.92 eV, against a bar of 0.35 and 1.76 for predicting no change", "least_change_taken_as_resolved": "0.95 eV"}, "conduction offset": {"bar": "missed, with a mean error in a change of 0.70 eV, against a bar of 0.35 and 1.42 for predicting no change", "least_change_taken_as_resolved": "0.95 eV"}}}, "known_limit": "Our DFT code often warns that a k-mesh, which is shifted off Γ, lacks the crystal's symmetry. For 107 bulk crystals with that warning, the HSE06 gaps were within 0.1 eV of VASP's. Its effect on the slabs is untested.", "warnings": ["Nothing tests how far the two crystals would react in time, or whether this interface could be grown. Other faces, endings or oxygen contents can give very different values."], "caution": "Some of these results are doubtful; see the notes after them.", "substrate": {"formula": "B6P", "space_group": "R-3m", "lattice_lengths_A": [5.972, 5.972, 11.814], "face": "(10-11)", "cells_in_the_ending": 1, "outer_planes_before_relaxing": "P, B₂ at 0.5 Å, B₂ at 1.0 Å, B₄ at 1.9 Å", "on_the_relaxed_bare_face": "each element's outermost atom lies at a depth of 0.0 Å for P and 0.7 Å for B", "hse06_gap_eV": 3.2, "r2scan_rvv10_gap_without_spin_orbit_coupling_eV": 2.64, "spin_orbit_coupling_included": false, "bare_ionisation_energy_eV": 7.19, "bare_electron_affinity_eV": 3.99}, "film": {"formula": "SrBi2O4", "space_group": "C2/m", "lattice_lengths_A": [19.207, 4.337, 6.036], "face": "(100)", "cells_in_the_ending": 1, "outer_planes_before_relaxing": "BiO₂, Bi at 0.4 Å, O at 1.9 Å, O at 2.5 Å", "on_the_relaxed_bare_face": "each element's outermost atom lies at a depth of 0.0 Å for Bi, 0.3 Å for O and 3.1 Å for Sr", "note": "The lattice lengths are the unstrained crystal's, and the bare levels the strained film's.", "hse06_gap_eV": 3.53, "r2scan_rvv10_gap_without_spin_orbit_coupling_eV": 2.99, "spin_orbit_coupling_included": true, "bare_ionisation_energy_eV": 5.38, "bare_electron_affinity_eV": 1.85}, "fit": "2 cells of SrBi₂O₄(100) on 2 of B₆P(10-11), with [001] along [1-210], in 51.3 Å² and 168 atoms; the film is strained by −0.9% and −1.1% in the plane and +0.9% along its normal", "values": {"valence_offset_eV": -1.17, "conduction_offset_eV": -0.84, "work_of_separation_J_per_m2": 1.12, "shortest_distance_across_A": 1.41, "interface_dipole_eV": -2.98, "alignment": "staggered (type II), with the lower conduction edge in SrBi₂O₄ and the higher valence edge in B₆P"}, "standard_errors": {}, "definitions": {"valence_offset_eV": "The film's valence edge less the substrate's.", "conduction_offset_eV": "The film's conduction edge less the substrate's.", "work_of_separation_J_per_m2": "The energy to part the interface into two relaxed slabs, with the film still strained.", "shortest_distance_across_A": "The shortest distance between an atom of the substrate and one of the film.", "interface_dipole_eV": "How far joining raises the film's levels against the substrate's, from where a common vacuum level puts them."}, "search": ["the learned potential PET-MAD, with D3's dispersion, relaxed 32 placings, and has a work of separation of 1.14 J/m² for this one", "B₆P ends, before relaxing and in one cell of its face, in P, B₂ at 0.5 Å, B₂ at 1.0 Å, B₄ at 1.9 Å", "SrBi₂O₄ ends, before relaxing and in one cell of its face, in BiO₂, Bi at 0.4 Å, O at 1.9 Å, O at 2.5 Å"], "other_endings": [], "bonding": "shortest distance across 1.41 Å (O–B, the film's atom first); contacts within 1.17 times their covalent radii and 0.7 Å of both atoms' shortest: O–B 1.9 per nm² at 1.41 Å", "structure": {"cell_A": [[-3.407, 4.905, 0.0], [-7.061, -4.905, 0.0], [0.0, 0.0, 50.4]], "symbols": "P B B B B B B B B B B B B P P B B B B B B B B B B B B P P B B B B B B B B B B B B P P B B B B B B B B B B B B P P B B B B B B B B B B B B P P B B B B B B B B B B B B P P B B B B B B B B B B B B P P B B B B B B B B B B B B P Bi O O Bi O O Sr Sr O O Bi O O Bi Bi O O Bi O O Sr Sr O O Bi O O Bi Bi O O Bi O O Sr Sr O O Bi O O Bi Bi O O Bi O O Sr Sr O O Bi O O Bi", "substrate_atoms": 112, "positions_from_the_learned_potential_A": [[-6.01, -0.55, 6.75], [-8.74, -2.44, 7.54], [-3.04, 1.53, 7.6], [-3.22, 3.2, 7.95], [-1.53, 0.77, 7.95], [-7.64, -2.87, 8.82], [-8.76, -1.25, 8.82], [-4.12, 1.92, 8.9], [-3.05, 0.38, 8.9], [-1.56, 0.84, 9.73], [-3.16, 3.15, 9.73], [-8.65, -2.38, 10.19], [-3.05, 1.52, 10.38], [-5.97, -0.51, 10.78], [-7.66, -1.68, 11.67], [-3.51, 1.2, 12.04], [-4.98, 0.18, 12.25], [-6.83, -3.05, 12.72], [-8.65, -0.43, 12.72], [-2.44, 0.8, 13.53], [-3.51, 2.34, 13.53], [-0.72, 0.64, 13.65], [-3.06, 4.01, 13.65], [-8.62, -0.42, 14.46], [-6.81, -3.03, 14.46], [-3.41, 1.26, 14.93], [-4.89, 0.24, 15.14], [-7.8, -1.78, 15.51], [-2.42, 1.95, 16.41], [-5.34, -0.07, 16.78], [-6.81, -1.09, 16.99], [-1.6, 0.59, 17.46], [-3.41, 3.2, 17.46], [-9.5, -0.47, 18.27], [-7.16, -3.83, 18.27], [-7.78, -0.63, 18.39], [-6.71, -2.17, 18.39], [-3.39, 3.22, 19.2], [-1.57, 0.61, 19.2], [-5.24, -0.0, 19.67], [-6.71, -1.03, 19.88], [-2.56, 1.86, 20.2], [-4.27, 0.67, 21.16], [-7.09, -1.29, 21.59], [-8.53, -2.29, 21.56], [-8.61, -0.64, 22.17], [-7.01, -2.94, 22.17], [-6.15, -1.79, 23.28], [-7.23, -0.23, 23.29], [-2.6, 3.0, 22.79], [-1.5, 1.42, 22.78], [-7.27, -3.19, 23.94], [-8.91, -0.82, 23.94], [-7.46, -1.57, 24.44], [-1.89, 2.31, 24.25], [-3.5, 1.22, 24.93], [-4.19, 4.36, 6.75], [-6.91, 2.47, 7.54], [-8.27, 1.53, 7.6], [-5.04, -1.7, 7.95], [-6.76, 0.77, 7.95], [-5.81, 2.04, 8.82], [-3.53, -1.25, 8.82], [-5.95, -2.99, 8.9], [-8.29, 0.38, 8.9], [-6.79, 0.84, 9.73], [-4.99, -1.75, 9.73], [-6.83, 2.53, 10.19], [-4.88, -3.39, 10.38], [-0.74, -0.51, 10.78], [-5.83, 3.22, 11.67], [-8.74, 1.2, 12.04], [-10.22, 0.18, 12.25], [-5.01, 1.86, 12.72], [-3.41, -0.43, 12.72], [-7.67, 0.8, 13.53], [-5.34, -2.57, 13.53], [-5.95, 0.64, 13.65], [-4.89, -0.9, 13.65], [-3.39, -0.42, 14.46], [-4.98, 1.87, 14.46], [-8.65, 1.26, 14.93], [-10.12, 0.24, 15.14], [-5.97, 3.12, 15.51], [-7.66, 1.95, 16.41], [-3.51, 4.83, 16.78], [-4.98, 3.81, 16.99], [-6.83, 0.59, 17.46], [-5.24, -1.7, 17.46], [-4.27, -0.47, 18.27], [-5.34, 1.07, 18.27], [-2.55, -0.63, 18.39], [-4.89, 2.74, 18.39], [-5.22, -1.69, 19.2], [-6.81, 0.61, 19.2], [-3.41, 4.9, 19.67], [-4.89, 3.88, 19.88], [-7.79, 1.86, 20.28], [-9.46, 0.7, 21.12], [-5.43, 3.5, 21.44], [-3.47, -2.41, 21.87], [-3.47, -0.7, 22.22], [-5.28, 1.9, 22.24], [-4.27, 3.19, 22.75], [-1.9, -0.21, 22.73], [-4.33, -1.81, 23.36], [-6.63, 1.49, 23.38], [-4.97, 2.11, 23.99], [-3.17, -0.45, 23.95], [-1.5, -1.03, 24.2], [-3.09, -2.08, 24.78], [-10.36, 0.05, 24.88], [-2.97, 1.03, 43.65], [-8.63, -2.13, 43.33], [-4.17, 2.76, 43.3], [-9.87, -0.35, 43.18], [-2.55, 0.43, 41.75], [-6.29, 2.03, 41.17], [-8.44, -2.4, 40.58], [-1.53, -1.04, 40.01], [-3.57, 1.89, 39.4], [-7.41, -3.87, 38.84], [-3.52, 1.81, 37.39], [-9.21, -1.3, 37.21], [-4.75, 3.59, 37.22], [-3.48, -2.0, 36.92], [-8.64, -2.11, 34.01], [-3.72, 2.1, 33.71], [-9.85, -0.36, 33.73], [-1.54, -1.01, 33.55], [-4.71, -0.24, 32.09], [-4.9, 3.84, 31.52], [-3.57, 1.83, 30.88], [-7.15, -4.24, 30.52], [-9.13, -1.32, 29.84], [-3.18, 0.27, 28.88], [-5.35, 0.77, 27.94], [-4.44, 2.97, 28.12], [-7.13, -4.26, 28.05], [-2.0, -0.29, 27.22], [-6.5, -1.43, 43.65], [-5.1, 0.33, 43.33], [-7.7, 0.31, 43.3], [-6.34, 2.1, 43.18], [-6.08, -2.03, 41.75], [-9.82, -0.42, 41.17], [-4.91, 0.05, 40.58], [-5.06, -3.49, 40.01], [-7.1, -0.57, 39.4], [-3.88, -1.42, 38.84], [-7.05, -0.65, 37.39], [-5.68, 1.15, 37.21], [-8.28, 1.14, 37.22], [-7.01, -4.45, 36.92], [-5.11, 0.34, 34.01], [-7.25, -0.35, 33.71], [-6.32, 2.09, 33.73], [-5.07, -3.47, 33.55], [-8.24, -2.69, 32.09], [-8.45, 1.37, 31.52], [-7.02, -0.62, 30.91], [-3.66, -1.74, 30.39], [-5.79, 1.22, 29.87], [-5.62, -1.56, 28.74], [-9.28, -1.18, 27.81], [-7.82, 0.57, 27.81], [-3.39, -2.16, 26.14], [-5.58, -2.78, 27.02]], "relaxed_positions_A": [[-6.01, -0.55, 6.75], [-8.74, -2.44, 7.54], [-3.04, 1.53, 7.6], [-3.22, 3.2, 7.95], [-1.53, 0.77, 7.95], [-7.64, -2.87, 8.82], [-8.76, -1.25, 8.82], [-4.12, 1.92, 8.9], [-3.05, 0.38, 8.9], [-1.56, 0.84, 9.73], [-3.16, 3.15, 9.73], [-8.65, -2.38, 10.19], [-3.05, 1.52, 10.38], [-5.97, -0.51, 10.78], [-7.66, -1.68, 11.67], [-3.51, 1.2, 12.04], [-4.98, 0.18, 12.25], [-6.83, -3.05, 12.72], [-8.65, -0.43, 12.72], [-2.44, 0.8, 13.53], [-3.51, 2.34, 13.53], [-0.72, 0.64, 13.65], [-3.06, 4.01, 13.65], [-8.62, -0.42, 14.46], [-6.81, -3.03, 14.46], [-3.41, 1.26, 14.93], [-4.89, 0.24, 15.14], [-7.8, -1.78, 15.51], [-2.42, 1.95, 16.41], [-5.34, -0.07, 16.78], [-6.81, -1.09, 16.99], [-1.6, 0.59, 17.46], [-3.41, 3.2, 17.46], [-9.5, -0.47, 18.27], [-7.16, -3.83, 18.27], [-7.78, -0.63, 18.39], [-6.71, -2.17, 18.39], [-3.39, 3.22, 19.2], [-1.57, 0.61, 19.2], [-5.24, -0.0, 19.67], [-6.71, -1.03, 19.88], [-2.56, 1.86, 20.22], [-4.28, 0.67, 21.17], [-7.1, -1.3, 21.58], [-8.53, -2.29, 21.58], [-8.63, -0.64, 22.19], [-7.02, -2.96, 22.19], [-6.13, -1.78, 23.26], [-7.23, -0.21, 23.26], [-2.61, 2.99, 22.8], [-1.51, 1.42, 22.8], [-7.27, -3.2, 23.96], [-8.93, -0.8, 23.95], [-7.5, -1.58, 24.36], [-1.92, 2.3, 24.27], [-3.53, 1.21, 24.99], [-4.19, 4.36, 6.75], [-6.91, 2.47, 7.54], [-8.27, 1.53, 7.6], [-5.04, -1.7, 7.95], [-6.76, 0.77, 7.95], [-5.81, 2.04, 8.82], [-3.53, -1.25, 8.82], [-5.95, -2.99, 8.9], [-8.29, 0.38, 8.9], [-6.79, 0.84, 9.73], [-4.99, -1.75, 9.73], [-6.83, 2.53, 10.19], [-4.88, -3.39, 10.38], [-0.74, -0.51, 10.78], [-5.83, 3.22, 11.67], [-8.74, 1.2, 12.04], [-10.22, 0.18, 12.25], [-5.01, 1.86, 12.72], [-3.41, -0.43, 12.72], [-7.67, 0.8, 13.53], [-5.34, -2.57, 13.53], [-5.95, 0.64, 13.65], [-4.89, -0.9, 13.65], [-3.39, -0.42, 14.46], [-4.98, 1.87, 14.46], [-8.65, 1.26, 14.93], [-10.12, 0.24, 15.14], [-5.97, 3.12, 15.51], [-7.66, 1.95, 16.41], [-3.51, 4.83, 16.78], [-4.98, 3.81, 16.99], [-6.83, 0.59, 17.46], [-5.24, -1.7, 17.46], [-4.27, -0.47, 18.27], [-5.34, 1.07, 18.27], [-2.55, -0.63, 18.39], [-4.89, 2.74, 18.39], [-5.22, -1.69, 19.2], [-6.81, 0.61, 19.2], [-3.41, 4.9, 19.67], [-4.89, 3.88, 19.88], [-7.79, 1.86, 20.29], [-9.46, 0.7, 21.13], [-5.44, 3.49, 21.45], [-3.47, -2.4, 21.87], [-3.47, -0.69, 22.22], [-5.28, 1.9, 22.24], [-4.28, 3.19, 22.77], [-1.91, -0.22, 22.76], [-4.33, -1.81, 23.37], [-6.64, 1.5, 23.39], [-4.99, 2.11, 24.0], [-3.18, -0.45, 23.97], [-1.53, -1.05, 24.24], [-3.09, -2.08, 24.79], [-10.35, 0.05, 24.94], [-2.96, 0.97, 43.69], [-8.62, -2.18, 43.37], [-4.16, 2.71, 43.35], [-9.86, -0.4, 43.23], [-2.54, 0.37, 41.8], [-6.28, 1.98, 41.22], [-8.43, -2.45, 40.63], [-1.52, -1.09, 40.05], [-3.56, 1.83, 39.45], [-7.4, -3.93, 38.89], [-3.51, 1.75, 37.43], [-9.2, -1.35, 37.25], [-4.74, 3.54, 37.27], [-3.47, -2.05, 36.97], [-8.63, -2.17, 34.06], [-3.71, 2.05, 33.76], [-9.84, -0.41, 33.78], [-1.53, -1.07, 33.59], [-4.7, -0.29, 32.14], [-4.9, 3.8, 31.57], [-3.57, 1.79, 30.9], [-7.13, -4.29, 30.54], [-9.13, -1.37, 29.88], [-3.2, 0.21, 28.91], [-5.33, 0.72, 27.98], [-4.46, 2.89, 28.19], [-7.14, -4.33, 28.11], [-2.02, -0.36, 27.25], [-6.49, -1.48, 43.69], [-5.09, 0.27, 43.37], [-7.69, 0.25, 43.35], [-6.33, 2.05, 43.23], [-6.07, -2.08, 41.8], [-9.81, -0.47, 41.22], [-4.9, -0.0, 40.63], [-5.05, -3.54, 40.05], [-7.09, -0.62, 39.45], [-3.87, -1.47, 38.89], [-7.04, -0.7, 37.43], [-5.67, 1.1, 37.25], [-8.27, 1.09, 37.27], [-7.0, -4.5, 36.97], [-5.1, 0.29, 34.06], [-7.24, -0.4, 33.76], [-6.31, 2.04, 33.78], [-5.06, -3.52, 33.59], [-8.23, -2.74, 32.14], [-8.44, 1.32, 31.57], [-7.01, -0.67, 30.92], [-3.65, -1.8, 30.41], [-5.79, 1.16, 29.91], [-5.62, -1.65, 28.82], [-9.3, -1.23, 27.85], [-7.82, 0.51, 27.85], [-3.41, -2.19, 26.16], [-5.57, -2.84, 27.08]], "largest_force_eV_per_A": 0.072}, "notes_on_the_results": {"warnings": ["Alone, the slab of B₆P has states deep in its gap, as a face that isn't fully reconstructed does. Its bare levels, the dipole and the work may therefore be far from a real surface's, and so may the line-up where the crystals hardly bond.", "The joined cell has next to no gap in r²SCAN, so the offsets depend on how the states there are filled.", "The joined cell has rearranged, moving an atom of O in SrBi₂O₄ by 1.5 Å, and another search could end elsewhere."]}, "run_times": ["structure search with the learned potential PET-MAD and D3 (168 atoms): 708 s on 16 vCPUs (AMD EPYC).", "r²SCAN+rVV10 potentials and edges of a bulk crystal in our DFT code, 2 runs (14 atoms): 3 to 9 s each on 16 vCPUs (AMD EPYC).", "HSE06 band edges of a bulk crystal in our DFT code, 2 runs (14 atoms): 8 to 13 s each on 16 vCPUs (AMD EPYC).", "r²SCAN+rVV10 relaxation of a slab in our DFT code, 3 runs (56 to 168 atoms): 67 to 427 s each on 16 vCPUs (Intel Xeon).", "r²SCAN+rVV10 single point of a slab in our DFT code, 3 runs (56 to 168 atoms): 60 to 229 s each on 16 vCPUs (Intel Xeon)."]}